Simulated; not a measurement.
{"title": "I dissolved in WC, between its sites and at its vacancies", "series": ["I in conducting carbides, at vacancies", "I in conducting carbides, between the sites", "Light impurities in WC, at C vacancies", "Light impurities in WC, at W vacancies", "Light impurities in WC, between the sites"], "method": "Plane-wave PAW DFT in VASP 6.6.1, in a neutral periodic cell of the ideal crystal, of fixed size, with no spin–orbit coupling. The supercells have no spin, though PBEsol tested the guest's main structures for a moment. The learned potentials PET-OMat-S 1.0 and PET-MAD-S 1.6 proposed structures and shaped the optimiser's steps, and give none of the values. r²SCAN relaxed them with quicker settings: a coarse 2×2×2 k-mesh, a smearing of 0.2 eV, a cutoff of 400 eV, and softer PAW datasets, some with fewer semicore shells. Those also gave the guest's force constants, by central differences with the host held still. Its final energies are single points at 500 eV, with the recommended or harder datasets, on a 5×5×5 mesh in the coarse mesh's density (Harris's energy), extrapolated from a smearing of 0.1 eV to none. For those each structure was given any symmetry that it had within 0.1 Å, and stretched to those datasets' lattice, which was relaxed at 800 eV. r²SCAN+rVV10, PBEsol and RPBE gave single points at those structures on the coarse mesh, stretched to each one's own lattice (for r²SCAN+rVV10 only to first order, by the pressure), and take r²SCAN's correction for the mesh and its force constants. Each relaxed its own gases and elements.", "search": "Each potential relaxed the guest from starts all over the crystal and within 2.8 Å of each vacancy, and shook the lowest forms. Forms with a neighbour of another element in the vacancy, and the guest at that neighbour's site, were also sought. r²SCAN screened the unlike low ones by single points, and relaxed the likeliest. A lower form can be missed, and the guest meets no other defect or guest. Twenty random cases were searched again, harder and from another seed but with the same potentials. They gave no lower interstitial, and one trap that was 0.04 eV lower. ", "definitions": "A solution energy is that of putting one guest atom in the crystal, in the lowest form found, and is positive where that costs energy. It's static unless it has the zero-point energies, of the guest and the gas alone. At a vacancy the guest may take the empty site or lie beside it, and the removed atom joins its own pure element (diamond; body-centred cubic W), so those energies are lower in a crystal that is poor in that element, and the sites are not for one equilibrium. A binding energy is that gained when an interstitial guest meets a vacancy that is already there. A solubility is the guests per host atom in equilibrium with 1 bar of each named gas, for an ideal gas and guests that don't meet. Above about −2 it only says how far the guest's activity must fall for the solution to be dilute, and any compound that the guest forms with the host would cap it. Values at a temperature count the guest's own harmonic vibrations and its equivalent places, but not the host's vibrations, expansion, melting or changes of phase, which can be worth a decade or two. A relaxation volume is the defect's swelling of the crystal at a fixed shape: the rise in the cell's pressure times its volume, over the bulk modulus for an even scaling of the perfect crystal. A free crystal's can differ much where the crystal is anisotropic or its atoms shift under pressure, and a small one even in sign. The strain energy is roughly what the even swelling would release, and hasn't been taken off.", "known_errors": "We found no sound measurement for this sort of guest and host, so these values are unchecked. In tests, a still finer mesh moved solution and binding energies by up to 0.07 eV (6%) in eight cases, harder datasets at 600 eV by up to 0.04 eV (1%) in six, and a self-consistent density moved five solution energies by up to 0.03 eV (1%). Seventeen metals' vacancies were within 3% of a second program's. The fine mesh's own correction can be 0.6 eV (20 to 60%), so the other methods, which borrow it, aren't wholly independent. The cell's size wasn't tested. Relaxation volumes come from the coarse mesh, and were up to 12% off for five interstitials, and probably about 20% for copper's vacancy, though one doubtful test gave 50%.", "doubts": ["Some of these results are doubtful; see the notes after them."], "host": {"name": "WC", "structure": "WC type", "space_group": "P-6m2 (187)", "r²SCAN lattice constants, Å": [2.917, 2.917, 2.839], "r²SCAN bulk modulus, under a uniform stretch with no relaxation, GPa": 405, "supercell": "128 sites, about 11 Å or more from their images", "formation energy, eV per atom": {"r²SCAN": -0.21, "r²SCAN+rVV10": -0.21, "PBEsol": -0.23, "RPBE": -0.19}, "r²SCAN mean Bader charges, e": {"W": 1.43, "C": -1.43}}, "forms": {"as an interstitial": {"solution energy, eV": {"from I₂ gas": {"static": {"r²SCAN": 14.46, "r²SCAN+rVV10": 14.26, "PBEsol": 13.67, "RPBE": 14.16}, "with zero-point energies": {"r²SCAN": 14.5, "r²SCAN+rVV10": 14.31, "PBEsol": 13.71, "RPBE": 14.21}}, "from HI, leaving H₂": {"static": {"r²SCAN": 14.53, "r²SCAN+rVV10": 14.33, "PBEsol": 13.75, "RPBE": 14.2}, "with zero-point energies": {"r²SCAN": 14.58, "r²SCAN+rVV10": 14.37, "PBEsol": 13.8, "RPBE": 14.25}}}, "agreement": "r²SCAN, r²SCAN+rVV10, PBEsol and RPBE put the static solution energy from I₂ gas from 13.67 to 14.46 eV, a spread of 5% of r²SCAN's value.", "log₁₀ of the solubility in this form": {"under I₂": {"100 °C": {"r²SCAN": -200.9, "r²SCAN+rVV10": -198.3, "PBEsol": -190.3, "RPBE": -197.0}, "400 °C": {"r²SCAN": -113.7, "r²SCAN+rVV10": -112.2, "PBEsol": -107.8, "RPBE": -111.5}, "800 °C": {"r²SCAN": -73.1, "r²SCAN+rVV10": -72.2, "PBEsol": -69.4, "RPBE": -71.7}}, "under HI and H₂": {"100 °C": {"r²SCAN": -202.6, "r²SCAN+rVV10": -199.9, "PBEsol": -192.1, "RPBE": -198.2}, "400 °C": {"r²SCAN": -114.8, "r²SCAN+rVV10": -113.3, "PBEsol": -109.0, "RPBE": -112.3}, "800 °C": {"r²SCAN": -74.0, "r²SCAN+rVV10": -73.0, "PBEsol": -70.3, "RPBE": -72.4}}}, "r²SCAN's lowest form": {"form": "The guest is on a site of C, 0.09 Å from its centre. Site with no atom of its own within 0.7 Å: C (2.8 Å from the guest). An atom of C (2.8 Å from the guest) lies off the sites, or shares one. An atom of C (2.8 Å from the guest) lies off the sites, or shares one.", "guest's nearest atoms' distances, Å": {"W": [2.44, 2.44, 2.45, 2.45, 2.46, 2.47], "C": [2.8, 2.8, 2.93, 2.94, 2.94, 2.99, 2.99, 3.0, 3.0]}, "guest's Bader charge, e": -0.26, "guest's Bader volume, Å³": 16.1, "quanta of the guest's vibrations, meV": [33, 35, 37], "relaxation volume, Å³": 26.6, "strain energy of the fixed cell, eV": 0.67, "atoms around the guest (x y z from it, Å)": "W -1.62 0.88 -1.61; W 1.62 0.88 -1.61; W -1.77 0.93 1.41; W 1.77 0.93 1.41; W 0.00 -2.00 1.44; W 0.00 -1.88 -1.60; C -0.65 -0.22 2.72; C 0.65 -0.22 2.72; C 0.00 -0.05 -2.93; C -1.51 2.52 -0.09; C 1.51 2.52 -0.09; C 2.99 -0.04 -0.10; C -2.99 -0.04 -0.10; C 1.47 -2.62 -0.08; C -1.47 -2.62 -0.08"}, "other low forms": [{"static energy over that form, eV": {"r²SCAN": 0.12, "r²SCAN+rVV10": 0.12, "PBEsol": 0.17, "RPBE": 0.12}, "in r²SCAN": {"form": "The guest is on a site of C, 0.09 Å from its centre. Site with no atom of its own within 0.7 Å: C (2.8 Å from the guest). An atom of C (2.8 Å from the guest) lies off the sites, or shares one. An atom of C (2.9 Å from the guest) lies off the sites, or shares one.", "guest's nearest atoms' distances, Å": {"W": [2.44, 2.45, 2.45, 2.45, 2.46, 2.46], "C": [2.8, 2.86, 2.94, 2.96, 2.96, 2.96, 2.96, 3.01, 3.01]}, "guest's Bader charge, e": -0.27, "guest's Bader volume, Å³": 16.2, "quanta of the guest's vibrations, meV": [33, 34, 37], "relaxation volume, Å³": 27.2, "strain energy of the fixed cell, eV": 0.7, "atoms around the guest (x y z from it, Å)": "W 0.00 -1.83 -1.61; W 0.00 -2.01 1.40; W -1.69 1.07 1.41; W 1.69 1.07 1.41; W -1.59 0.96 -1.61; W 1.59 0.96 -1.61; C 0.00 0.77 2.69; C 0.00 -0.52 2.81; C 0.00 0.03 -2.94; C 1.48 -2.56 -0.10; C -1.48 -2.56 -0.10; C 2.96 0.05 -0.09; C -2.96 0.05 -0.09; C -1.50 2.61 -0.10; C 1.50 2.61 -0.10"}}]}, "at the C vacancy": {"lone vacancy's formation energy, eV": {"r²SCAN": 2.55, "r²SCAN+rVV10": 2.63, "PBEsol": 2.61, "RPBE": 2.36}, "solution energy, with the making of the vacancy, eV": {"from I₂ gas": {"static": {"r²SCAN": 9.83, "r²SCAN+rVV10": 9.6, "PBEsol": 9.2, "RPBE": 9.84}, "with zero-point energies": {"r²SCAN": 9.87, "r²SCAN+rVV10": 9.65, "PBEsol": 9.25, "RPBE": 9.89}}, "from HI, leaving H₂": {"static": {"r²SCAN": 9.9, "r²SCAN+rVV10": 9.67, "PBEsol": 9.29, "RPBE": 9.88}, "with zero-point energies": {"r²SCAN": 9.95, "r²SCAN+rVV10": 9.72, "PBEsol": 9.33, "RPBE": 9.93}}}, "binding energy, eV": {"static": {"r²SCAN": 7.18, "r²SCAN+rVV10": 7.28, "PBEsol": 7.08, "RPBE": 6.68}, "with zero-point energies": {"r²SCAN": 7.18, "r²SCAN+rVV10": 7.28, "PBEsol": 7.07, "RPBE": 6.68}}, "agreement": "r²SCAN, r²SCAN+rVV10, PBEsol and RPBE put the static binding energy from 6.68 to 7.28 eV, a spread of 8% of r²SCAN's value.", "log₁₀ of the vacancies per host atom that would trap half of the guests": {"100 °C": {"r²SCAN": -96.4, "r²SCAN+rVV10": -97.8, "PBEsol": -95.0, "RPBE": -89.7}, "400 °C": {"r²SCAN": -53.2, "r²SCAN+rVV10": -54.0, "PBEsol": -52.4, "RPBE": -49.4}, "800 °C": {"r²SCAN": -33.1, "r²SCAN+rVV10": -33.6, "PBEsol": -32.6, "RPBE": -30.7}}, "in r²SCAN": {"form": "The guest is on a site of C, 0.0 Å from its centre.", "guest's nearest atoms' distances, Å": {"W": [2.42, 2.42, 2.42, 2.42, 2.42, 2.42], "C": [2.86, 2.86, 2.96, 2.96, 2.96, 2.96, 2.96, 2.96]}, "guest's Bader charge, e": -0.29, "guest's Bader volume, Å³": 15.8, "quanta of the guest's vibrations, meV": [35, 35, 39], "relaxation volume, Å³": 18.6, "strain energy of the fixed cell, eV": 0.33, "atoms around the guest (x y z from it, Å)": "W 0.00 -1.87 -1.54; W 0.00 -1.87 1.54; W -1.62 0.94 -1.54; W -1.62 0.94 1.54; W 1.62 0.94 -1.54; W 1.62 0.94 1.54; C 0.00 0.00 2.86; C 0.00 0.00 -2.86; C 2.96 0.02 0.00; C -2.96 0.02 0.00; C -1.50 2.55 0.00; C 1.50 2.55 0.00; C 1.46 -2.57 0.00; C -1.46 -2.57 0.00"}}, "at the W vacancy": {"lone vacancy's formation energy, eV": {"r²SCAN": 6.42, "r²SCAN+rVV10": 6.64, "PBEsol": 6.71, "RPBE": 6.02}, "solution energy, with the making of the vacancy, eV": {"from I₂ gas": {"static": {"r²SCAN": 9.49, "r²SCAN+rVV10": 9.23, "PBEsol": 8.61, "RPBE": 9.27}, "with zero-point energies": {"r²SCAN": 9.5, "r²SCAN+rVV10": 9.25, "PBEsol": 8.63, "RPBE": 9.29}}, "from HI, leaving H₂": {"static": {"r²SCAN": 9.56, "r²SCAN+rVV10": 9.3, "PBEsol": 8.7, "RPBE": 9.31}, "with zero-point energies": {"r²SCAN": 9.58, "r²SCAN+rVV10": 9.31, "PBEsol": 8.71, "RPBE": 9.33}}}, "binding energy, eV": {"static": {"r²SCAN": 11.39, "r²SCAN+rVV10": 11.67, "PBEsol": 11.77, "RPBE": 10.92}, "with zero-point energies": {"r²SCAN": 11.42, "r²SCAN+rVV10": 11.7, "PBEsol": 11.8, "RPBE": 10.94}}, "agreement": "r²SCAN, r²SCAN+rVV10, PBEsol and RPBE put the static binding energy from 10.92 to 11.77 eV, a spread of 7% of r²SCAN's value.", "log₁₀ of the vacancies per host atom that would trap half of the guests": {"100 °C": {"r²SCAN": -154.4, "r²SCAN+rVV10": -158.1, "PBEsol": -159.5, "RPBE": -148.0}, "400 °C": {"r²SCAN": -85.7, "r²SCAN+rVV10": -87.8, "PBEsol": -88.6, "RPBE": -82.2}, "800 °C": {"r²SCAN": -53.9, "r²SCAN+rVV10": -55.2, "PBEsol": -55.7, "RPBE": -51.6}}, "in r²SCAN": {"form": "The guest is on a site of W, 0.0 Å from its centre.", "guest's nearest atoms' distances, Å": {"C": [2.35, 2.35, 2.35, 2.35, 2.35, 2.35], "W": [2.87, 2.87, 2.94, 2.94, 2.94, 2.94, 2.94, 2.94]}, "guest's Bader charge, e": 0.74, "guest's Bader volume, Å³": 15.5, "quanta of the guest's vibrations, meV": [17, 17, 17], "relaxation volume, Å³": 6.3, "strain energy of the fixed cell, eV": 0.04, "atoms around the guest (x y z from it, Å)": "C 0.00 1.79 1.53; C 0.00 1.79 -1.53; C 1.55 -0.89 1.53; C 1.55 -0.89 -1.53; C -1.55 -0.89 1.53; C -1.55 -0.89 -1.53; W 0.00 0.00 2.87; W 0.00 0.00 -2.87; W 2.94 0.00 0.00; W -2.94 0.00 0.00; W -1.47 2.55 0.00; W 1.47 2.55 0.00; W 1.47 -2.55 0.00; W -1.47 -2.55 0.00"}}}, "notes_on_the_results": {"doubts": ["The fixed cell holds 0.67 eV of strain with the lowest interstitial, and in a larger one its energy would probably be lower by half of that or more.", "The fixed cell holds 0.33 eV of strain with the guest at the C vacancy, and in a larger one its energy would probably be lower by half of that or more."]}, "run_times": ["a perfect crystal, relaxed in r²SCAN in VASP, 4 runs (1 to 2 atoms): 68 to 289 s each on 32 vCPUs (AMD EPYC, Intel Xeon).", "a perfect crystal, relaxed in PBEsol in VASP, 3 runs (1 to 2 atoms): 49 to 114 s each on 32 vCPUs (AMD EPYC).", "a perfect crystal, relaxed in RPBE in VASP, 3 runs (1 to 2 atoms): 35 to 168 s each on 32 vCPUs (AMD EPYC, Intel Xeon).", "a perfect crystal, relaxed in r²SCAN+rVV10 in VASP, 3 runs (1 to 2 atoms): 68 to 114 s each on 32 vCPUs (AMD EPYC).", "a reference gas, relaxed in r²SCAN in VASP, with its vibrations, 3 runs (2 atoms): 191 to 381 s each on 16 vCPUs (AMD EPYC, Intel Xeon).", "a reference gas, relaxed in PBEsol in VASP, with its vibrations, 3 runs (2 atoms): 65 to 195 s each on 16 vCPUs (AMD EPYC).", "a reference gas, relaxed in RPBE in VASP, with its vibrations, 3 runs (2 atoms): 65 to 102 s each on 16 vCPUs (AMD EPYC).", "a reference gas, relaxed in r²SCAN+rVV10 in VASP, with its vibrations, 3 runs (2 atoms): 435 to 550 s each on 16 vCPUs (AMD EPYC, Intel Xeon).", "single points in r²SCAN and r²SCAN+rVV10 in VASP, with Bader charges by critic2, and r²SCAN's levels on the fine mesh, 11 runs (127 to 129 atoms): 2,572 to 8,037 s each on 32 vCPUs (AMD EPYC, Intel Xeon).", "a PBEsol single point in VASP, on the coarse mesh, 11 runs (127 to 129 atoms): 568 to 1,236 s each on 16 vCPUs (AMD EPYC, Intel Xeon).", "a RPBE single point in VASP, on the coarse mesh, 11 runs (127 to 129 atoms): 754 to 1,200 s each on 16 vCPUs (AMD EPYC, Intel Xeon).", "a search for forms and paths with the learned potential PET-OMat-S 1.0, which only proposes structures (129 atoms): 2,103 s on 8 vCPUs (Intel Xeon).", "a search for forms and paths with the learned potential PET-MAD-S 1.6, which only proposes structures (129 atoms): 3,429 s on 8 vCPUs (AMD EPYC).", "the choice of the next runs, with any further paths from the learned potential PET-OMat-S 1.0, 19 runs: 3 to 772 s each on 4 vCPUs (AMD EPYC, Intel Xeon).", "a r²SCAN single point in VASP, to screen a proposed structure, 111 runs (127 to 129 atoms): 483 to 1,720 s each on 16 vCPUs (AMD EPYC, Intel Xeon).", "a r²SCAN relaxation in VASP, with the guest's force constants, 11 runs (128 to 129 atoms): 1,617 to 8,334 s each on 32 vCPUs (AMD EPYC, Intel Xeon).", "a r²SCAN search for a saddle in VASP, with the guest's force constants and a descent to its ends, 12 runs (129 atoms): 2,124 to 12,053 s each on 32 vCPUs (AMD EPYC, Intel Xeon).", "a r²SCAN search for a saddle in VASP, from an elastic band, with the guest's force constants and a descent to its ends, 5 runs (129 atoms): 8,334 to 16,978 s each on 32 vCPUs (AMD EPYC, Intel Xeon).", "PBEsol single points in VASP, with and without spin, 4 runs (128 to 129 atoms): 1,598 to 2,485 s each on 16 vCPUs (AMD EPYC, Intel Xeon).", "a search for single sites' forms with the learned potential PET-MAD-S 1.6, which only proposes structures, 2 runs (127 atoms): 602 to 672 s each on 4 vCPUs (AMD EPYC).", "a search for single sites' forms with the learned potential PET-OMat-S 1.0, which only proposes structures, 2 runs (127 atoms): 500 to 505 s each on 4 vCPUs (AMD EPYC).", "a r²SCAN relaxation in VASP, 2 runs (127 atoms): 729 to 966 s each on 32 vCPUs (AMD EPYC).", "a search for the guest's forms at a vacancy with the learned potential PET-OMat-S 1.0, which only proposes structures, 4 runs (128 atoms): 108 to 212 s each on 8 vCPUs (AMD EPYC).", "a search for the guest's forms at a vacancy with the learned potential PET-MAD-S 1.6, which only proposes structures, 2 runs (128 atoms): 232 to 253 s each on 8 vCPUs (AMD EPYC)."]}